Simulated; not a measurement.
{"formula": "RbCr3S3", "space_group": "P6_3/m", "property": "magnetic ground state among collinear orders", "method": {"name": "r²SCAN", "program": "dft", "known_error": "On insulators without a U in our tests, it told rightly whether a magnet has a net moment or is an antiferromagnet in 124 of 135, missed measured ordered moments by 0.4 μB on average, and gave an order to 9 of 22 that really have none. Its competing phases and elements may have used any of our builds. Put on one zero, their energies agreed within 0.13 meV per atom in nine of ten, but about one magnetic run in fifty ended in another state."}, "notes": ["The moments are spins alone, and a site's is that within a sphere whose radius is about 0.4 of its atom's shortest bond."], "caution": "Some of these results are doubtful; see the notes after them.", "values": {"magnetic_order": "antiferromagnetic", "kind_of_order_is_decided_in_this_method": true, "net_moment_μB_per_formula_unit": 0.0, "site_moments_μB": {"Cr": [3.06, -3.06]}, "list_of_orders": [{"order": "the ground state's order (spins opposed in all of the Cr–Cr pairs at 2.78 Å and all at 6.13 Å)", "energy_meV_per_magnetic_atom": -381}, {"order": "spins opposed in all of the Cr–Cr pairs at 2.78 Å and 1/3 at 6.13 Å", "energy_meV_per_magnetic_atom": -380}, {"order": "spins opposed in 2/3 of the Cr–Cr pairs at 2.78 Å and none at 6.13 Å", "energy_meV_per_magnetic_atom": -343}, {"order": "spins opposed in half of the Cr–Cr pairs at 2.78 Å and half at 6.13 Å", "energy_meV_per_magnetic_atom": -139}, {"order": "parallel spins", "energy_meV_per_magnetic_atom": 0}]}, "structure": {"cell": {"a": 9.009, "c": 4.381}, "sites": [["Rb", "2c", "1/3", "2/3", 0.25], ["Cr", "6h", 0.0319, 0.2048, 0.25], ["S", "6h", 0.3292, 0.2765, 0.25]], "relaxed_in": "r²SCAN", "starting_structure": "a guess, made by putting other elements into another crystal's structure, and relaxing or resizing it with learned potentials"}, "ground_state": {"method": "r²SCAN", "program": "dft", "energy_above_hull_meV_per_atom": 0}, "notes_on_the_results": {"notes": ["By their coarse meshes of k-points, the list's energies can be several meV off.", "Spins are opposed in all of the Cr–Cr pairs at 2.78 Å and in none at 2.98 Å. The spins form alternating (001) layers, 2.2 Å apart.", "This is the lowest state found from 34 collinear starts. The list's distances and energies, per Cr, are from rougher runs with fewer k-points, on one structure close to the final one. With the two compared states relaxed and with the full k-points, this state lies 334 meV per Cr below parallel spins. The list leaves out further states, from −137 up. In the list, the states at −343 and 0 are metals.", "Parallel spins gain 31 meV per Cr over the state without moments, to which they first led, when they are relaxed from the opposed order's symmetrised structure and larger moments. That shifts atoms by up to 0.36 Å, and the gain includes any tilts or other moves that come with it. The comparison of the orders is with that state.", "Without a U, the gap in r²SCAN of a compound with moments on an open d shell can be several times too narrow."]}}